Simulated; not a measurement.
{"formula": "BeAs2", "space_group": "C2/c", "property": "effective masses", "method": {"name": "r²SCAN without spin–orbit coupling or phonons, as the bare bands' conductivity masses, averaged over each edge's carriers at 300 K", "program": "The DFT code and BoltzTraP2 26.3.1", "known_error": "In our tests against HSE06 with spin–orbit coupling, r²SCAN's mean masses were 8% off for the electrons of 12 semiconductors and 13% off for the holes of nine, which were mostly too light."}, "notes": ["A carrier's mass is the harmonic mean over directions.", "The distance to the next band is the least at one k-point, among the states within 0.1 eV of the edge."], "structure": {"cell": {"a": 10.694, "b": 10.692, "c": 8.369, "beta": 108.61}, "sites": [["Be", "8f", 0.0826, 0.1862, 0.0755], ["Be", "8f", 0.17, 0.4389, 0.4242], ["As", "4e", 0, 0.0746, 0.25], ["As", "4e", 0, 0.5503, 0.25], ["As", "8f", 0.0798, 0.3125, 0.5705], ["As", "8f", 0.1691, 0.0627, 0.9273], ["As", "8f", 0.2381, 0.3122, 0.2504]], "relaxed_in": "r²SCAN", "starting_structure": "a guess, made by putting other elements into another crystal's structure, and relaxing or resizing it with learned potentials"}, "values": {"electron_mass_mₑ": 0.41, "electron_masses_by_direction_mₑ": {"at 17° from the normal to the bc plane": 0.3, "at 17° from c": 0.42, "along b": 0.6}, "electron_density_of_states_mass_mₑ": 1.2, "effective_density_of_conduction_states_at_300_K_per_cm3": 3.5e+19, "conduction_bottom_at": "Γ", "distance_to_the_next_conduction_band_eV": 0.05, "hole_mass_mₑ": 0.27, "hole_masses_by_direction_mₑ": {"at 2° from the normal to the bc plane": 0.24, "along b": 0.25, "at 2° from c": 0.34}, "hole_density_of_states_mass_mₑ": 0.63, "effective_density_of_valence_states_at_300_K_per_cm3": 1.2e+19, "valence_top_at": "Γ", "distance_to_the_next_valence_band_eV": 0.0}, "ground_state": {"method": "r²SCAN", "program": "dft", "energy_above_hull_meV_per_atom": 0, "magnetic_order": "none"}, "notes_on_the_results": {"notes": ["Two bands meet at the valence top.", "The remaining notes are on the crystal's structure and ground state.", "At its size, the gap in r²SCAN is typically 20 to 40% too narrow, by our tests, and can be under half the real one."]}, "run_times": {"this_property": ["r²SCAN single point with band energies, 6 runs (24 atoms, 48 k-points): from 13 s (bands at 44 k-points) to 45 s (bands at 320 k-points) on 16 vCPUs (AMD EPYC), summing to 3.4 min.", "BoltzTraP2, band interpolation and Boltzmann transport (24 atoms, 6 bands, 824 irreducible k-points): 21 s on 4 vCPUs (AMD EPYC).", "Together these used 56 vCPU-minutes."]}}